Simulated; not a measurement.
{"formula": "Ba2Cu3Si5", "space_group": "Ibam", "property": "plasma frequency and Fermi velocity", "method": {"name": "r²SCAN", "program": "The DFT code and BoltzTraP2 26.3.1", "known_error": "In our tests on 28 metals, its plasma frequencies missed the measured ones by 13% in the median and were mostly too high, most of all in the magnets Fe and FeSn, at 1.7 and 2.6 times the measured."}, "notes": ["BoltzTraP2 interpolated the bands from 3416 irreducible k-points. The sums over the Fermi surface are at 300 K, without spin–orbit coupling. The plasma frequency is Drude's, unscreened. All electrons are taken to have one mean free path λ, which isn't calculated. Correlations that make electrons heavier are left out."], "structure": {"cell": {"a": 10.423, "b": 12.151, "c": 6.007}, "sites": [["Ba", "8j", 0.2467, 0.3761, 0], ["Cu", "4a", 0, 0, 0.25], ["Cu", "8j", 0.1142, 0.6288, 0], ["Si", "4b", 0.5, 0, 0.25], ["Si", "8g", 0, 0.2443, 0.25], ["Si", "8j", 0.1257, 0.1238, 0]], "relaxed_in": "r²SCAN", "starting_structure": "a guess, made by putting other elements into a known structure and scaling its cell"}, "values": {"plasma_frequency_eV": 3.26, "rms_fermi_velocity_1e5_m_per_s": 6.19, "resistivity_times_mean_free_path_1e-16_ohm_m2": 31.1, "lowest_plasma_frequency_eV": 2.56, "highest_plasma_frequency_eV": 4.07, "resistivity_times_mean_free_path_along_best_axis_1e-16_ohm_m2": 20.1, "resistivity_times_mean_free_path_along_worst_axis_1e-16_ohm_m2": 49.2}, "ground_state": {"method": "r²SCAN", "program": "dft", "energy_above_hull_meV_per_atom": 81, "magnetic_order": "none"}, "notes_on_the_results": {"notes": ["The plasma frequency is 4.07 eV along c, 2.95 along b and 2.56 along a, with a root mean square of 3.26. On their own k-mesh, these sums have 0.20 states per eV and atom at the Fermi level.", "The resistivity times λ is 20.1 × 10⁻¹⁶ Ω m² along c, 37.6 along b and 49.2 along a, with a harmonic mean of 31.1.", "The remaining notes are on the crystal's structure and ground state.", "The crystal's relaxation began in space group C2/c with 20 atoms in the primitive cell, and ended within 0.03 Å of the higher symmetry of space group Ibam."]}, "run_times": {"this_property": ["r²SCAN single point with band energies, 14 runs (20 atoms, 144 k-points): from 14 s (bands at 72 k-points) to 71 s (bands at 683 k-points) on 16 vCPUs, summing to 12 min.", "BoltzTraP2, band interpolation and Boltzmann transport, 4 runs (20 atoms): from 3 s (6 bands, 72 irreducible k-points) to 8 s (7 bands, 1,240 irreducible k-points) on 4 vCPUs (Intel Xeon), summing to 20 s.", "BoltzTraP2, band interpolation and Boltzmann transport (20 atoms, 7 bands, 3,416 irreducible k-points): 31 s on 32 vCPUs (Intel Xeon).", "Together these used 3.5 vCPU-hours."]}}